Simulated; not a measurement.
{"material": "Pnma LaBO₃(011) on Ibam SiS₂(100)", "family": "junctions of semiconductors and insulators", "design": {"substrate": "SiS2", "film": "LaBO3", "fit": 1}, "method": "One abrupt interface between two stoichiometric slabs in vacuum, at 0 K, with the film strained to the substrate. Indices are on the axes of each space group's standard setting. Each crystal was relaxed beforehand in r²SCAN+rVV10 in VASP. The learned potential PET-MAD ranked its faces and endings, and with D3 chose the arrangement, and but for magnetic metals and some other magnets set the film's thinning and inner displacements and each slab's far face, which DFT holds as they are. r²SCAN+rVV10 in our DFT code (PAW, 480 eV, dipole correction) relaxed up to 6 Å on each side of the interface, and the same atoms of each slab alone, for up to three pairs of endings. The values are those of the pair with the highest work of separation less the cost of its two cuts, which is the potential's less what the bare slabs gain in DFT. Band edges are those of the unstrained bulk crystals in HSE06, plus any spin–orbit shift from r²SCAN in VASP, lined up by the atoms' potentials in each slab's middle, and followed to the interface along any field there.", "check_against_measurements": {"summary": "The valence offsets were compared with published measurements on 103 pairs, whatever face was measured, and the conduction offsets on 40, many of them derived from measured gaps. They were 0.91 and 0.93 eV off (root mean square). Half of the valence offsets were within 0.38 eV, but 19 missed by over 1 eV, and the worst by 3.9 eV. Sorted afterwards, those with a face that is said to be made neutral by a partly filled plane, or with a warning of a field, did no better than predicting no change, and those with a gap of over 6 eV were about 1.2 eV off. The work and the dipole are unchecked. About a fifth of the library was added after this comparison: most of its magnets, ordered alloys and semimetals, every crystal of over 24 atoms, and those with Pr, Nd or a noble gas.", "properties": {"valence offset": {"bar": "missed, with a mean error in a change of 0.92 eV, against a bar of 0.35 and 1.76 for predicting no change", "least_change_taken_as_resolved": "0.95 eV"}, "conduction offset": {"bar": "missed, with a mean error in a change of 0.70 eV, against a bar of 0.35 and 1.42 for predicting no change", "least_change_taken_as_resolved": "0.95 eV"}}}, "known_limit": "Our DFT code often warns that a k-mesh, which is shifted off Γ, lacks the crystal's symmetry. For 107 bulk crystals with that warning, the HSE06 gaps were within 0.1 eV of VASP's. Its effect on the slabs is untested.", "warnings": ["Nothing tests how far the two crystals would react in time, or whether this interface could be grown. Other faces, endings or oxygen contents can give very different values."], "substrate": {"formula": "SiS2", "space_group": "Ibam", "lattice_lengths_A": [5.58, 9.494, 5.525], "face": "(100)", "cells_in_the_ending": 1, "outer_planes_before_relaxing": "S₂, Si₂ at 1.2 Å, S₂ at 2.3 Å, S₂ at 2.8 Å", "on_the_relaxed_bare_face": "each element's outermost atom lies at a depth of 0.0 Å for S and 1.2 Å for Si", "hse06_gap_eV": 3.88, "r2scan_rvv10_gap_without_spin_orbit_coupling_eV": 3.13, "spin_orbit_coupling_included": false, "bare_ionisation_energy_eV": 6.87, "bare_electron_affinity_eV": 3.0}, "film": {"formula": "LaBO3", "space_group": "Pnma", "lattice_lengths_A": [5.806, 5.108, 8.235], "face": "(011)", "cells_in_the_ending": 1, "outer_planes_before_relaxing": "La₂O₂, O₄ at 0.7 Å, B₄ at 1.5 Å, O₄ at 2.2 Å", "on_the_relaxed_bare_face": "each element's outermost atom lies at a depth of 0.0 Å for O, 0.1 Å for La and 1.3 Å for B", "note": "The lattice lengths are the unstrained crystal's, and the bare levels the strained film's.", "hse06_gap_eV": 6.73, "r2scan_rvv10_gap_without_spin_orbit_coupling_eV": 5.33, "spin_orbit_coupling_included": true, "bare_ionisation_energy_eV": 5.52, "bare_electron_affinity_eV": -1.21}, "fit": "1 cell of LaBO₃(011) on 1 of SiS₂(100), with [100] along [001], in 52.4 Å² and 142 atoms; the film is strained by −2.0% and −4.9% in the plane and +2.5% along its normal", "values": {"valence_offset_eV": 1.22, "conduction_offset_eV": 4.08, "work_of_separation_J_per_m2": 0.2, "shortest_distance_across_A": 3.11, "interface_dipole_eV": -0.13, "alignment": "staggered (type II), with the lower conduction edge in SiS₂ and the higher valence edge in LaBO₃"}, "standard_errors": {}, "definitions": {"valence_offset_eV": "The film's valence edge less the substrate's.", "conduction_offset_eV": "The film's conduction edge less the substrate's.", "work_of_separation_J_per_m2": "The energy to part the interface into two relaxed slabs, with the film still strained.", "shortest_distance_across_A": "The shortest distance between an atom of the substrate and one of the film.", "interface_dipole_eV": "How far joining raises the film's levels against the substrate's, from where a common vacuum level puts them."}, "search": ["the learned potential PET-MAD, with D3's dispersion, relaxed 32 placings, and has a work of separation of 0.32 J/m² for this one", "SiS₂ ends, before relaxing and in one cell of its face, in S₂, Si₂ at 1.2 Å, S₂ at 2.3 Å, S₂ at 2.8 Å", "LaBO₃ ends, before relaxing and in one cell of its face, in La₂O₂, O₄ at 0.7 Å, B₄ at 1.5 Å, O₄ at 2.2 Å"], "other_endings": [], "bonding": "shortest distance across 3.11 Å (O–S, the film's atom first); contacts within 1.17 times their covalent radii and 0.7 Å of both atoms' shortest: La–S 3.8 per nm² at 3.33–3.40 Å", "structure": {"cell_A": [[5.525, 0.0, 0.0], [0.0, 9.494, 0.0], [0.0, 0.0, 56.0]], "symbols": "S S Si Si S S S S Si Si S S S S Si Si S S S S Si Si S S S S Si Si S S S S Si Si S S S S Si Si S S La La O O O O O O B B B B O O O O O O La La La La O O O O O O B B B B O O O O O O La La La La O O O O O O B B B B O O O O O O La La La La O O O O O O B B B B O O O O O O La La La La O O O O O O B B B B O O O O O O La La", "substrate_atoms": 42, "positions_from_the_learned_potential_A": [[2.78, 8.35, 6.85], [0.02, 1.13, 6.86], [1.4, 9.48, 8.02], [4.16, 9.48, 8.02], [2.78, 1.13, 9.17], [0.02, 8.33, 9.17], [0.01, 3.62, 9.72], [2.77, 5.87, 9.72], [4.15, 4.74, 10.89], [1.39, 4.74, 10.89], [0.01, 5.87, 12.06], [2.77, 3.61, 12.05], [2.76, 8.37, 12.52], [-0.0, 1.13, 12.52], [1.38, 0.0, 13.69], [4.14, 0.0, 13.69], [2.76, 1.13, 14.86], [-0.0, 8.37, 14.86], [-0.0, 3.62, 15.31], [2.76, 5.88, 15.31], [4.14, 4.75, 16.48], [1.38, 4.75, 16.48], [-0.0, 5.88, 17.65], [2.76, 3.62, 17.65], [2.76, 8.37, 18.1], [-0.0, 1.13, 18.1], [1.38, 0.0, 19.27], [4.14, 0.0, 19.27], [2.76, 1.13, 20.44], [-0.0, 8.37, 20.44], [0.01, 3.65, 20.9], [2.77, 5.92, 20.89], [4.15, 4.79, 22.05], [1.39, 4.79, 22.05], [0.01, 5.91, 23.24], [2.77, 3.68, 23.24], [2.77, 8.24, 23.76], [5.52, 1.07, 23.59], [1.39, 9.49, 24.78], [4.14, 9.48, 24.81], [2.76, 1.23, 25.87], [0.01, 8.48, 26.09], [3.84, 6.6, 49.04], [3.77, 1.86, 49.04], [3.1, 4.25, 49.15], [4.51, 9.0, 49.15], [0.2, 2.96, 48.46], [1.89, 7.71, 48.46], [0.21, 5.4, 48.43], [1.87, 0.66, 48.43], [0.19, 4.17, 47.83], [1.9, 8.92, 47.84], [4.63, 8.99, 47.79], [2.97, 4.24, 47.79], [4.63, 7.8, 47.09], [2.98, 3.05, 47.09], [4.57, 0.66, 47.05], [3.04, 5.41, 47.05], [1.87, 8.9, 46.43], [0.22, 4.16, 46.43], [1.03, 6.53, 46.28], [1.06, 1.78, 46.28], [3.86, 4.08, 44.83], [3.75, 8.83, 44.83], [2.96, 1.74, 44.64], [4.65, 6.49, 44.64], [0.25, 0.42, 44.11], [1.83, 5.17, 44.11], [0.2, 2.77, 44.03], [1.89, 7.52, 44.03], [0.16, 1.57, 43.38], [1.92, 6.31, 43.39], [4.68, 6.46, 43.26], [2.93, 1.71, 43.26], [4.65, 5.25, 42.62], [2.96, 0.5, 42.62], [4.59, 7.6, 42.53], [3.02, 2.86, 42.53], [1.91, 6.29, 42.0], [0.18, 1.54, 42.0], [1.0, 3.94, 41.83], [1.09, 8.68, 41.82], [3.85, 1.45, 40.37], [3.76, 6.2, 40.37], [2.94, 8.6, 40.19], [4.67, 3.85, 40.19], [0.25, 7.28, 39.66], [1.83, 2.53, 39.66], [0.2, 0.13, 39.58], [1.89, 4.88, 39.58], [0.16, 8.42, 38.94], [1.92, 3.67, 38.94], [4.68, 3.82, 38.81], [2.93, 8.57, 38.81], [4.65, 2.61, 38.17], [2.96, 7.36, 38.17], [4.59, 4.97, 38.08], [3.02, 0.22, 38.08], [1.91, 3.65, 37.56], [0.18, 8.39, 37.55], [1.0, 1.3, 37.38], [1.09, 6.04, 37.38], [3.85, 8.31, 35.92], [3.76, 3.56, 35.92], [2.94, 5.96, 35.74], [4.67, 1.21, 35.74], [0.25, 4.64, 35.21], [1.83, 9.38, 35.21], [0.2, 6.99, 35.13], [1.89, 2.24, 35.13], [0.16, 5.78, 34.49], [1.92, 1.04, 34.49], [4.68, 1.18, 34.36], [2.93, 5.93, 34.36], [4.65, 9.47, 33.72], [2.96, 4.72, 33.72], [4.59, 2.33, 33.63], [3.02, 7.07, 33.63], [1.89, 1.01, 33.11], [0.2, 5.75, 33.11], [0.99, 8.16, 32.9], [1.1, 3.41, 32.9], [3.83, 5.71, 31.45], [3.79, 0.96, 31.44], [2.98, 3.34, 31.32], [4.63, 8.07, 31.32], [0.26, 2.1, 30.71], [1.81, 6.83, 30.71], [0.23, 4.45, 30.66], [1.86, 9.18, 30.68], [0.21, 3.26, 29.97], [1.88, 7.99, 29.98], [4.67, 8.07, 29.91], [2.94, 3.32, 29.91], [4.65, 6.84, 29.31], [2.97, 2.09, 29.33], [4.64, 9.28, 29.3], [2.97, 4.53, 29.29], [1.78, 7.99, 28.62], [0.34, 3.24, 28.61], [1.02, 5.64, 28.67], [1.07, 0.89, 28.67]], "relaxed_positions_A": [[2.78, 8.35, 6.85], [0.02, 1.13, 6.86], [1.4, 9.48, 8.02], [4.16, 9.48, 8.02], [2.78, 1.13, 9.17], [0.02, 8.33, 9.17], [0.01, 3.62, 9.72], [2.77, 5.87, 9.72], [4.15, 4.74, 10.89], [1.39, 4.74, 10.89], [0.01, 5.87, 12.06], [2.77, 3.61, 12.05], [2.76, 8.37, 12.52], [0.0, 1.13, 12.52], [1.38, 0.0, 13.69], [4.14, 0.0, 13.69], [2.76, 1.13, 14.86], [0.0, 8.37, 14.86], [0.0, 3.62, 15.31], [2.76, 5.88, 15.31], [4.14, 4.75, 16.48], [1.38, 4.75, 16.48], [0.0, 5.88, 17.65], [2.76, 3.62, 17.65], [2.76, 8.37, 18.1], [0.0, 1.13, 18.1], [1.38, 0.0, 19.27], [4.14, 0.0, 19.27], [2.76, 1.13, 20.44], [0.0, 8.37, 20.44], [-0.0, 3.67, 20.86], [2.76, 5.93, 20.86], [4.14, 4.8, 22.03], [1.38, 4.8, 22.03], [-0.0, 5.91, 23.22], [2.76, 3.68, 23.2], [2.73, 8.23, 23.82], [5.47, 1.04, 23.6], [1.33, 9.49, 24.83], [4.1, 9.49, 24.87], [2.71, 1.27, 25.85], [-0.04, 8.5, 26.14], [3.86, 6.6, 49.04], [3.78, 1.85, 49.04], [3.11, 4.25, 49.14], [4.52, 8.99, 49.14], [0.21, 2.96, 48.45], [1.9, 7.7, 48.45], [0.23, 5.4, 48.42], [1.89, 0.65, 48.42], [0.2, 4.17, 47.83], [1.91, 8.91, 47.83], [4.65, 8.99, 47.79], [2.99, 4.24, 47.79], [4.64, 7.8, 47.09], [2.99, 3.05, 47.09], [4.59, 0.66, 47.05], [3.05, 5.4, 47.05], [1.88, 8.9, 46.43], [0.23, 4.15, 46.42], [1.04, 6.53, 46.27], [1.07, 1.78, 46.27], [3.88, 4.08, 44.82], [3.76, 8.83, 44.82], [2.97, 1.74, 44.63], [4.66, 6.48, 44.63], [0.27, 0.42, 44.11], [1.84, 5.16, 44.11], [0.21, 2.77, 44.02], [1.9, 7.51, 44.02], [0.18, 1.56, 43.38], [1.93, 6.31, 43.38], [4.69, 6.45, 43.25], [2.94, 1.71, 43.25], [4.66, 5.25, 42.61], [2.97, 0.5, 42.61], [4.6, 7.6, 42.53], [3.03, 2.85, 42.53], [1.92, 6.28, 42.0], [0.19, 1.53, 42.0], [1.01, 3.93, 41.82], [1.1, 8.67, 41.82], [3.86, 1.45, 40.37], [3.77, 6.19, 40.36], [2.95, 8.59, 40.18], [4.68, 3.84, 40.19], [0.27, 7.27, 39.66], [1.84, 2.52, 39.66], [0.21, 0.13, 39.57], [1.9, 4.88, 39.57], [0.18, 8.42, 38.93], [1.93, 3.67, 38.93], [4.69, 3.81, 38.8], [2.94, 8.56, 38.8], [4.66, 2.61, 38.16], [2.97, 7.36, 38.16], [4.6, 4.96, 38.08], [3.03, 0.21, 38.08], [1.92, 3.64, 37.55], [0.19, 8.39, 37.55], [1.01, 1.29, 37.37], [1.1, 6.04, 37.37], [3.86, 8.3, 35.92], [3.77, 3.56, 35.91], [2.95, 5.95, 35.74], [4.68, 1.21, 35.74], [0.27, 4.63, 35.21], [1.84, 9.38, 35.21], [0.21, 6.98, 35.12], [1.9, 2.24, 35.12], [0.18, 5.78, 34.48], [1.93, 1.03, 34.48], [4.69, 1.18, 34.36], [2.94, 5.93, 34.35], [4.66, 9.46, 33.71], [2.97, 4.72, 33.71], [4.6, 2.32, 33.63], [3.03, 7.07, 33.63], [1.91, 1.0, 33.1], [0.2, 5.75, 33.1], [1.0, 8.15, 32.93], [1.11, 3.41, 32.93], [3.83, 5.7, 31.46], [3.8, 0.96, 31.47], [2.98, 3.34, 31.3], [4.65, 8.07, 31.3], [0.28, 2.09, 30.72], [1.82, 6.82, 30.7], [0.23, 4.44, 30.66], [1.88, 9.17, 30.67], [0.23, 3.25, 29.97], [1.89, 7.98, 29.97], [4.67, 8.06, 29.9], [2.97, 3.32, 29.9], [4.65, 6.84, 29.29], [3.0, 2.09, 29.32], [4.64, 9.27, 29.28], [2.98, 4.52, 29.26], [1.8, 7.98, 28.6], [0.34, 3.23, 28.61], [1.02, 5.63, 28.7], [1.09, 0.89, 28.73]], "largest_force_eV_per_A": 0.037}, "notes_on_the_results": {"warnings": ["In the slab of LaBO₃, the elements' potentials have shifted from the bulk's by amounts that differ by 0.29 eV, and their mean places its edges."]}, "run_times": ["structure search with the learned potential PET-MAD and D3 (142 atoms): 416 s on 16 vCPUs (AMD EPYC).", "r²SCAN+rVV10 potentials and edges of a bulk crystal in our DFT code, 2 runs (6 to 20 atoms): 4 to 9 s each on 16 vCPUs (AMD EPYC).", "HSE06 band edges of a bulk crystal in our DFT code, 2 runs (6 to 20 atoms): 7 to 14 s each on 16 vCPUs (AMD EPYC).", "r²SCAN+rVV10 relaxation of a slab in our DFT code, 3 runs (42 to 142 atoms): 44 to 245 s each on 16 vCPUs (AMD EPYC, Intel Xeon).", "r²SCAN+rVV10 single point of a slab in our DFT code, 3 runs (42 to 142 atoms): 23 to 117 s each on 16 vCPUs (AMD EPYC, Intel Xeon)."]}